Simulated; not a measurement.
{"series": "Ordered monolayers: R = phenyl; hydroxylated monoclinic ZrO₂(-111), with 4.5 bridging OH per nm²; 2.25 molecules per nm²", "what_changes": "the head", "about": "These values are gathered from the members' own records, and the series may have further members that aren't given here. A pair of members is compared in the methods that have both. The methods disagree on it if two put it in opposite orders, each by more than any stated margin, and it's otherwise too close to tell if one is within that margin. Signs are counted likewise. A percentage is null where the mean size is within the margin. Agreement between methods doesn't show that they're right.", "quantities": [{"quantity": "the energy of the equation, per molecule, in eV", "methods_and_checks": ["Plane-wave PAW DFT in VASP 6.6.1, at 0 K with no vibrations. rev-vdW-DF2 relaxed the structures, and r²SCAN+rVV10, optB88-vdW and BEEF-vdW are single points on those. These calculations missed our marks against measured monolayers, as their changes of work function are off by 69 to 87%, mostly too negative, and their energies are unchecked. A second, harder search of 55 random layers found a packing over 0.1 eV lower for 3 of them, by up to 0.3 eV (16%). It moved their changes of work function, which depend strongly on the packing, by about 0.14 eV (12%) on average, and by up to 1.6 eV."], "members": [{"member": "O–H* + R–Si(OH)₃ → O–Si(OH)₂R* + H₂O", "note": "Protons moved as it relaxed. In each cell the molecules have given 1 to the face, where by the equation they give none. The values are of the relaxed structure. Protons have made water of 1 of the face's own O in each cell, which stays in the layer. One of the face's O has moved by 1.3 Å under the layer, and the values include that change of the face.", "rev-vdW-DF2": -1.76, "r²SCAN+rVV10": -1.85, "optB88-vdW": -1.96, "BEEF-vdW": -1.32}, {"member": "O–H* + R–SiMe₂(NMe₂) → O–SiMe₂R* + HNMe₂", "rev-vdW-DF2": -1.19, "r²SCAN+rVV10": -1.34, "optB88-vdW": -1.45, "BEEF-vdW": -0.97}], "agreement": {"margin": 0.1, "all methods": {"on_each_member's_sign": {"agree": 2, "disagree": 0}, "on_each_pair's_order": {"agree": 1, "disagree": 0}}, "r²SCAN+rVV10 against rev-vdW-DF2": {"on_each_member's_sign": {"agree": 2, "disagree": 0}, "on_each_pair's_order": {"agree": 1, "disagree": 0}, "mean_difference": -0.12, "mean_absolute_difference_as_percent_of_the_mean_size": 8.1, "mean_absolute_difference_in_changes_between_members_as_percent_of_their_mean_size": 10.5}, "optB88-vdW against rev-vdW-DF2": {"on_each_member's_sign": {"agree": 2, "disagree": 0}, "on_each_pair's_order": {"agree": 1, "disagree": 0}, "mean_difference": -0.23, "mean_absolute_difference_as_percent_of_the_mean_size": 15.6, "mean_absolute_difference_in_changes_between_members_as_percent_of_their_mean_size": 10.5}, "BEEF-vdW against rev-vdW-DF2": {"on_each_member's_sign": {"agree": 2, "disagree": 0}, "on_each_pair's_order": {"agree": 1, "disagree": 0}, "mean_difference": 0.33, "mean_absolute_difference_as_percent_of_the_mean_size": 22.4, "mean_absolute_difference_in_changes_between_members_as_percent_of_their_mean_size": 38.6}}}, {"quantity": "the change of work function, in eV", "methods_and_checks": ["Plane-wave PAW DFT in VASP 6.6.1, at 0 K with no vibrations. rev-vdW-DF2 relaxed the structures, and r²SCAN+rVV10, optB88-vdW and BEEF-vdW are single points on those. These calculations missed our marks against measured monolayers, as their changes of work function are off by 69 to 87%, mostly too negative, and their energies are unchecked. A second, harder search of 55 random layers found a packing over 0.1 eV lower for 3 of them, by up to 0.3 eV (16%). It moved their changes of work function, which depend strongly on the packing, by about 0.14 eV (12%) on average, and by up to 1.6 eV."], "members": [{"member": "O–H* + R–Si(OH)₃ → O–Si(OH)₂R* + H₂O", "note": "Protons moved as it relaxed. In each cell the molecules have given 1 to the face, where by the equation they give none. The values are of the relaxed structure. Protons have made water of 1 of the face's own O in each cell, which stays in the layer. One of the face's O has moved by 1.3 Å under the layer, and the values include that change of the face.", "rev-vdW-DF2": -0.62, "r²SCAN+rVV10": -0.59, "optB88-vdW": -0.62, "BEEF-vdW": -0.58}, {"member": "O–H* + R–SiMe₂(NMe₂) → O–SiMe₂R* + HNMe₂", "rev-vdW-DF2": -0.47, "r²SCAN+rVV10": -0.46, "optB88-vdW": -0.47, "BEEF-vdW": -0.45}], "agreement": {"margin": 0.3, "all methods": {"on_each_member's_sign": {"agree": 2, "disagree": 0}, "on_each_pair's_order": {"agree": 0, "disagree": 0, "too_close_to_tell": 1}}, "r²SCAN+rVV10 against rev-vdW-DF2": {"on_each_member's_sign": {"agree": 2, "disagree": 0}, "on_each_pair's_order": {"agree": 0, "disagree": 0, "too_close_to_tell": 1}, "mean_difference": 0.02, "mean_absolute_difference_as_percent_of_the_mean_size": 3.7, "mean_absolute_difference_in_changes_between_members_as_percent_of_their_mean_size": null}, "optB88-vdW against rev-vdW-DF2": {"on_each_member's_sign": {"agree": 2, "disagree": 0}, "on_each_pair's_order": {"agree": 0, "disagree": 0, "too_close_to_tell": 1}, "mean_difference": 0.0, "mean_absolute_difference_as_percent_of_the_mean_size": 0.0, "mean_absolute_difference_in_changes_between_members_as_percent_of_their_mean_size": null}, "BEEF-vdW against rev-vdW-DF2": {"on_each_member's_sign": {"agree": 2, "disagree": 0}, "on_each_pair's_order": {"agree": 0, "disagree": 0, "too_close_to_tell": 1}, "mean_difference": 0.03, "mean_absolute_difference_as_percent_of_the_mean_size": 5.5, "mean_absolute_difference_in_changes_between_members_as_percent_of_their_mean_size": null}}}]}